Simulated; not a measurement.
{"formula": "RbTaTeO6", "space_group": "Imma", "property": "orbital make-up of the electronic states", "method": {"name": "r²SCAN, with Löwdin's projections of the states", "program": "our DFT code", "known_error": "In our tests on 61 crystals, our DFT code and VASP agreed within 0.05 eV on a centre and 1 point on a share nine times in ten, but another choice of orbitals often changes a share by 10 to 60% of itself, and typically moves a centre by 0.1 eV, or by 0.3 for an early metal's d and 0.7 for a metal's p."}, "notes": ["Our DFT code projects the states on free atoms' orbitals, made orthogonal by Löwdin's method, and our own script averages over energy, so counts and shares are approximate.", "A shell's centre is the mean energy of the middle 80% of its filled states, over all its element's atoms, and its marks are the means around their 10% and 90% points. Its count includes its share of the bonds, so a formally empty shell has one too.", "What a shell has below the lowest energy that is counted, as in the 2s bands of N, O and F, is left out, so its count can be short.", "Energies are from the valence-band top, and states are counted down to −12 eV, or −17 for Rb 4p and Te 5s. A shell may have gaps between its marks, so its centre is a mean and needn't be a level. Weight in a distant band can pull a mark far out, and the centre too.", "The shares of the highest filled and the lowest empty state are means over any states that are degenerate with them. Those within 0.3 eV can differ, since a flatter band nearby can outweigh that state.", "The rest of the states lies in shells that aren't named, such as most elements' outer s, or in no orbital, as between the atoms. Most metals' empty p shells aren't projected on, so their neighbours' counts and shares take in part of that weight.", "These states are calculated without spin–orbit coupling, which would split Rb 4p, Ta 5d and Te 5p.", "The remaining notes are on the crystal's structure and ground state.", "In a wide-gap oxide of Ti, V, Nb, Ta, Mo or W, the gap in r²SCAN is typically 0 to 15% below the measured edge of absorption, by our tests."], "values": {"filled_shells": {"Rb 4p": {"electrons_per_atom": 6.0, "centre_eV": -8.66, "lower_mark_eV": -8.7, "upper_mark_eV": -8.6}, "Ta 5d": {"electrons_per_atom": 2.3, "centre_eV": -3.51, "lower_mark_eV": -6.1, "upper_mark_eV": -1.5}, "Te 5s": {"electrons_per_atom": 0.6, "centre_eV": -9.7, "lower_mark_eV": -10.5, "upper_mark_eV": -6.9}, "Te 5p": {"electrons_per_atom": 1.2, "centre_eV": -5.62, "lower_mark_eV": -7.4, "upper_mark_eV": -3.2}, "O 2p": {"electrons_per_atom": 5.0, "centre_eV": -2.23, "lower_mark_eV": -5.6, "upper_mark_eV": -0.5}}, "shares_within_0.3_eV_of_the_valence_band_top_percent": {"O 2p": 97, "Ta 5d": 1, "the rest": 1}, "shares_within_0.3_eV_of_the_conduction_band_bottom_percent": {"O 2p": 37, "Te 5s": 29, "Ta 5d": 18, "Te 5p": 1, "the rest": 15}, "shares_of_the_highest_filled_state_percent": {"O 2p": 98, "the rest": 1}, "shares_of_the_lowest_empty_state_percent": {"O 2p": 37, "Te 5s": 29, "Ta 5d": 16, "the rest": 18}}, "structure": {"cell": {"a": 7.215, "b": 7.328, "c": 10.286}, "sites": [["Rb", "4e", 0, 0.25, 0.6283], ["Ta", "4a", 0, 0, 0], ["Te", "4c", 0.25, 0.25, 0.25], ["O", "4e", 0, 0.25, 0.3208], ["O", "4e", 0, 0.25, 0.9353], ["O", "16j", 0.1954, 0.0633, 0.1277]], "relaxed_in": "r²SCAN", "starting_structure": "a guess, made by putting other elements into another crystal's structure, and relaxing or resizing it with learned potentials"}, "ground_state": {"method": "r²SCAN", "program": "our DFT code", "energy_above_hull_meV_per_atom": 0, "magnetic_order": "none"}, "notes_on_the_results": {"notes": ["The highest energy at which Rb 4p holds most of the states is −8.48 eV, with no empty range between that and the next filled states."]}, "run_times": {"this_property": ["Our DFT code, r²SCAN single point with density of states (18 atoms, 5×5×5 k-mesh, 10×10×10 k-mesh for the density of states): 40 s on 16 vCPUs (Intel Xeon)."]}}